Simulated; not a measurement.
{"series": "Light impurities in hexagonal MoC, at Mo vacancies", "what_changes": "the guest", "about": "These values are gathered from the members' own records, and the series may have further members that aren't given here. A pair of members is compared in the methods that have both. The methods disagree on it if two put it in opposite orders, each by more than any stated margin, and it's otherwise too close to tell if one is within that margin. Signs are counted likewise. A percentage is null where the mean size is within the margin. Agreement between methods doesn't show that they're right.", "quantities": [{"quantity": "the static solution energy from the guest's element, with the removed atom going to its own pure element, in eV", "methods_and_checks": ["Calculated in VASP, in an ideal crystal, at r²SCAN's structures, which began from learned potentials' searches. The other methods are single points. We found no sound measurement for this sort of guest and host, so these values are unchecked."], "members": [{"member": "H", "note": "The guest's element is taken as H₂ gas.", "r²SCAN": 5.57, "r²SCAN+rVV10": 5.74, "PBEsol": 5.74, "RPBE": 5.37}, {"member": "N", "note": "The guest's element is taken as N₂ gas. In the lowest interstitial at least one of the host's atoms has left its own site, which may take a high barrier. The values assume that such an atom stays near, though it may go off altogether and leave the guest with a vacancy. By the quicker settings, the guest in the undisturbed crystal lies about 2.9 eV higher, and would have a higher solution energy, a stronger binding to vacancies and perhaps a lower barrier, by up to that much. That vacancy isn't a plain one: with the guest a host atom leaves its site. Its own record lists a doubt.", "r²SCAN": 4.85, "r²SCAN+rVV10": 4.88, "PBEsol": 4.9, "RPBE": 5.07}, {"member": "F", "note": "The guest's element is taken as F₂ gas. That vacancy isn't a plain one: with the guest a host atom leaves its site.", "r²SCAN": 4.02, "r²SCAN+rVV10": 4.12, "PBEsol": 4.68, "RPBE": 4.5}, {"member": "Cl", "note": "The guest's element is taken as Cl₂ gas. In the lowest interstitial at least one of the host's atoms has left its own site, which may take a high barrier. The values assume that such an atom stays near, though it may go off altogether and leave the guest with a vacancy. By the quicker settings, the guest in the undisturbed crystal lies about 5.3 eV higher, and would have a higher solution energy, a stronger binding to vacancies and perhaps a lower barrier, by up to that much. That vacancy isn't a plain one: with the guest a host atom leaves its site. Its own record lists a doubt.", "r²SCAN": 6.8, "r²SCAN+rVV10": 6.75, "PBEsol": 6.79, "RPBE": 7.05}], "agreement": {"margin": 0.03, "all methods": {"on_each_member's_sign": {"agree": 4, "disagree": 0}, "on_each_pair's_order": {"agree": 6, "disagree": 0}}, "r²SCAN+rVV10 against r²SCAN": {"on_each_member's_sign": {"agree": 4, "disagree": 0}, "on_each_pair's_order": {"agree": 6, "disagree": 0}, "mean_difference": 0.0625, "mean_absolute_difference_as_percent_of_the_mean_size": 1.6, "mean_absolute_difference_in_changes_between_members_as_percent_of_their_mean_size": 8.1}, "PBEsol against r²SCAN": {"on_each_member's_sign": {"agree": 4, "disagree": 0}, "on_each_pair's_order": {"agree": 6, "disagree": 0}, "mean_difference": 0.218, "mean_absolute_difference_as_percent_of_the_mean_size": 4.2, "mean_absolute_difference_in_changes_between_members_as_percent_of_their_mean_size": 23.5}, "RPBE against r²SCAN": {"on_each_member's_sign": {"agree": 4, "disagree": 0}, "on_each_pair's_order": {"agree": 6, "disagree": 0}, "mean_difference": 0.188, "mean_absolute_difference_as_percent_of_the_mean_size": 5.4, "mean_absolute_difference_in_changes_between_members_as_percent_of_their_mean_size": 22.8}}}, {"quantity": "the static binding energy of an interstitial guest to the vacancy, positive where they attract, in eV", "methods_and_checks": ["Calculated in VASP, in an ideal crystal, at r²SCAN's structures, which began from learned potentials' searches. The other methods are single points. We found no sound measurement for this sort of guest and host, so these values are unchecked."], "members": [{"member": "H", "r²SCAN": 0.93, "r²SCAN+rVV10": 0.94, "PBEsol": 0.97, "RPBE": 0.93}, {"member": "N", "note": "In the lowest interstitial at least one of the host's atoms has left its own site, which may take a high barrier. The values assume that such an atom stays near, though it may go off altogether and leave the guest with a vacancy. By the quicker settings, the guest in the undisturbed crystal lies about 2.9 eV higher, and would have a higher solution energy, a stronger binding to vacancies and perhaps a lower barrier, by up to that much. That vacancy isn't a plain one: with the guest a host atom leaves its site. Its own record lists a doubt.", "r²SCAN": 3.21, "r²SCAN+rVV10": 3.24, "PBEsol": 3.01, "RPBE": 3.05}, {"member": "F", "note": "That vacancy isn't a plain one: with the guest a host atom leaves its site.", "r²SCAN": 3.9, "r²SCAN+rVV10": 3.94, "PBEsol": 3.85, "RPBE": 3.75}, {"member": "Cl", "note": "In the lowest interstitial at least one of the host's atoms has left its own site, which may take a high barrier. The values assume that such an atom stays near, though it may go off altogether and leave the guest with a vacancy. By the quicker settings, the guest in the undisturbed crystal lies about 5.3 eV higher, and would have a higher solution energy, a stronger binding to vacancies and perhaps a lower barrier, by up to that much. That vacancy isn't a plain one: with the guest a host atom leaves its site. Its own record lists a doubt.", "r²SCAN": 5.24, "r²SCAN+rVV10": 5.3, "PBEsol": 5.01, "RPBE": 4.97}], "agreement": {"margin": 0.03, "all methods": {"on_each_member's_sign": {"agree": 4, "disagree": 0}, "on_each_pair's_order": {"agree": 6, "disagree": 0}}, "r²SCAN+rVV10 against r²SCAN": {"on_each_member's_sign": {"agree": 4, "disagree": 0}, "on_each_pair's_order": {"agree": 6, "disagree": 0}, "mean_difference": 0.035, "mean_absolute_difference_as_percent_of_the_mean_size": 1.1, "mean_absolute_difference_in_changes_between_members_as_percent_of_their_mean_size": 1.2}, "PBEsol against r²SCAN": {"on_each_member's_sign": {"agree": 4, "disagree": 0}, "on_each_pair's_order": {"agree": 6, "disagree": 0}, "mean_difference": -0.11, "mean_absolute_difference_as_percent_of_the_mean_size": 3.9, "mean_absolute_difference_in_changes_between_members_as_percent_of_their_mean_size": 7.0}, "RPBE against r²SCAN": {"on_each_member's_sign": {"agree": 4, "disagree": 0}, "on_each_pair's_order": {"agree": 6, "disagree": 0}, "mean_difference": -0.145, "mean_absolute_difference_as_percent_of_the_mean_size": 4.4, "mean_absolute_difference_in_changes_between_members_as_percent_of_their_mean_size": 6.0}}}]}